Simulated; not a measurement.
{"formula": "BaCm(CO3)2F", "space_group": "R-3m", "property": "orbital make-up of the electronic states", "method": {"name": "r²SCAN, with Löwdin's projections of the states", "program": "our DFT code", "known_error": "In our tests on 61 crystals, our DFT code and VASP agreed within 0.05 eV on a centre and 1 point on a share nine times in ten, but another choice of orbitals often changes a share by 10 to 60% of itself, and typically moves a centre by 0.1 eV, or by 0.3 for an early metal's d and 0.7 for a metal's p."}, "notes": ["Our DFT code projects the states on free atoms' orbitals, made orthogonal by Löwdin's method, and our own script averages over energy, so counts and shares are approximate.", "A shell's centre is the mean energy of the middle 80% of its filled states, over all its element's atoms, and its marks are the means around their 10% and 90% points. Its count includes its share of the bonds, so a formally empty shell has one too.", "What a shell has below the lowest energy that is counted, as in the 2s bands of N, O and F, is left out, so its count can be short.", "Energies are from the valence-band top, and states are counted down to −12 eV, or −17 for Ba 5p. A shell may have gaps between its marks, so its centre is a mean and needn't be a level. Weight in a distant band can pull a mark far out, and the centre too.", "In reality the 5f states of Cm are much changed by spin–orbit coupling and by correlation, which are left out, so their figures are only a rough guide.", "The shares of the highest filled and the lowest empty state are means over any states that are degenerate with them. Those within 0.3 eV can differ, since a flatter band nearby can outweigh that state.", "The rest of the states lies in shells that aren't named, such as most elements' outer s, or in no orbital, as between the atoms. Most metals' empty p shells aren't projected on, so their neighbours' counts and shares take in part of that weight.", "The empty d shell of Ba is projected on for the shares, and not for the counts.", "The d shells of Ba and Cm are wide enough to take in part of the neighbours' states, so their weight in the filled states can be too high.", "These states are calculated without spin–orbit coupling, which would split Ba 5p.", "The remaining notes are on the crystal's structure and ground state.", "Nearly all the compounds of Cm from which the hull is built are copies of like elements' compounds, so a missing competing phase is likelier than usual.", "The gap in r²SCAN is typically 20 to 30% too narrow, by our tests.", "With spin–orbit coupling a gap in r²SCAN is usually too narrow, so it needn't be nearer the real one than the gap without.", "r²SCAN can choose the wrong magnetic order, or give one to a crystal that really has none."], "caution": "The crystal's structure or ground state is in some doubt; see the notes after the results.", "structure": {"cell": {"a": 5.036, "c": 37.96}, "sites": [["Ba", "3a", 0, 0, 0], ["Ba", "3b", 0, 0, 0.5], ["Cm", "6c", 0, 0, 0.245], ["C", "6c", 0, 0, 0.1069], ["C", "6c", 0, 0, 0.374], ["O", "18h", 0.1469, 0.8531, 0.106], ["O", "18h", 0.1472, 0.8528, 0.3731], ["F", "6c", 0, 0, 0.1843]], "relaxed_in": "r²SCAN", "starting_structure": "a guess, made by putting other elements into another crystal's structure, with its cell estimated from like compounds, by learned potentials and a fit to DFT's volumes"}, "values": {"filled_shells": {"Ba 5p": {"electrons_per_atom": 6.0, "centre_eV": -10.87, "lower_mark_eV": -11.0, "upper_mark_eV": -9.6}, "Cm 6d": {"electrons_per_atom": 1.1, "centre_eV": -4.24, "lower_mark_eV": -7.8, "upper_mark_eV": -1.6}, "Cm 5f": {"electrons_per_atom": 7.1, "centre_eV": -0.88, "lower_mark_eV": -2.1, "upper_mark_eV": -0.4}, "C 2p": {"electrons_per_atom": 1.4, "centre_eV": -6.35, "lower_mark_eV": -7.0, "upper_mark_eV": -5.7}, "O 2p": {"electrons_per_atom": 4.8, "centre_eV": -3.57, "lower_mark_eV": -7.4, "upper_mark_eV": -1.1}, "F 2p": {"electrons_per_atom": 5.7, "centre_eV": -3.01, "lower_mark_eV": -3.5, "upper_mark_eV": -2.1}}, "shares_within_0.3_eV_of_the_valence_band_top_percent": {"O 2p": 68, "Cm 5f": 31, "Cm 6d": 1, "the rest": 1}, "shares_within_0.3_eV_of_the_conduction_band_bottom_percent": {"Cm 5f": 96, "O 2p": 1, "C 2p": 1, "Cm 6d": 1, "the rest": 1}, "shares_of_the_highest_filled_state_percent": {"O 2p": 96, "Cm 5f": 4}, "shares_of_the_lowest_empty_state_percent": {"Cm 5f": 93, "Ba 5d": 3, "O 2p": 1, "C 2p": 1, "the rest": 2}}, "ground_state": {"method": "r²SCAN", "program": "our DFT code", "energy_above_hull_meV_per_atom": 0, "magnetic_order": "antiferromagnetic"}, "notes_on_the_results": {"notes": ["The highest energy at which Ba 5p holds most of the states is −10.69 eV, and the next band begins 1.50 eV above that.", "The remaining notes are on the crystal's structure and ground state.", "The ground state's band edges weren't searched for again with spin–orbit coupling, so its gap with that may be too wide."]}, "run_times": {"this_property": ["Our DFT code, r²SCAN single point with density of states, 2 runs (44 atoms, 45 k-points, 385-point k-mesh for the density of states, spin-polarised): 3.1 to 4.0 min each on 16 vCPUs (Intel Xeon).", "Of these, the runs added for the analysis of the shells (methods run: r²SCAN) used 64 vCPU-minutes.", "Of these, the runs added for the analysis of the band edges (methods run: r²SCAN) used 50 vCPU-minutes.", "A calculation may also rest on runs that weren't added for it."]}}